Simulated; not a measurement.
{"formula": "Ca(AsF6)(BF4)", "space_group": "Pnma", "property": "Bader charges", "method": {"name": "r²SCAN, with Bader's analysis of the density", "program": "our DFT code", "known_error": "In our tests on over 100 crystals, our DFT code's and VASP's mean charges of an element differed by 0.01 e in the median, and by about 0.3 e at most, in perchlorates, where our DFT code's match a calculation with all the electrons."}, "notes": ["Sites are numbered by element in the order of the structure's list, and are given only where an element's atoms differ by 0.05 e or more.", "A Bader charge is not an oxidation state: in a salt it's usually smaller, and in an alloy it also counts how the atoms share the space.", "Our own script averages the atoms' charges, and gives any maximum of the density on a bond between two like atoms of a non-metal or metalloid to those atoms.", "The remaining notes are on the crystal's structure and ground state.", "The gap of a halide in r²SCAN is typically 25 to 35% too narrow, by our tests."], "values": {"mean_charges_e": {"Ca": 1.78, "B": 2.53, "As": 3.3, "F": -0.76}, "charges_of_unlike_sites_e": {"F1": -0.85, "F2": -0.67, "F3": -0.85, "F4": -0.7, "F5": -0.71, "F6": -0.71, "F7": -0.85}, "mean_basin_volumes_Å3": {"Ca": 11.5, "B": 1.0, "As": 5.0, "F": 14.0}}, "structure": {"cell": {"a": 9.933, "b": 5.815, "c": 11.166}, "sites": [["Ca", "4c", 0.2323, 0.25, 0.115], ["B", "4c", 0.3612, 0.25, 0.4295], ["As", "4c", 0.4836, 0.25, 0.805], ["F", "4c", 0.0015, 0.25, 0.0704], ["F", "4c", 0.0815, 0.25, 0.8205], ["F", "4c", 0.3161, 0.25, 0.3108], ["F", "4c", 0.386, 0.25, 0.9336], ["F", "8d", 0.0843, 0.0365, 0.6309], ["F", "8d", 0.1207, 0.5385, 0.2438], ["F", "8d", 0.1875, 0.5554, 0.989]], "relaxed_in": "r²SCAN", "starting_structure": "a guess, made by putting other elements into another crystal's structure, and relaxing or resizing it with learned potentials"}, "ground_state": {"method": "r²SCAN", "program": "our DFT code", "energy_above_hull_meV_per_atom": 0, "magnetic_order": "none"}, "notes_on_the_results": {"notes": ["The basins leave out 2% of the cell, where the density is under 0.001 electrons per bohr³."]}, "run_times": {"this_property": ["Our DFT code, r²SCAN single point with Bader charges (52 atoms, 60 k-points): 39 s on 16 vCPUs (AMD EPYC)."]}}